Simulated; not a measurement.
{"formula": "CrPd4Pt3", "space_group": "Immm", "property": "orbital make-up of the electronic states", "method": {"name": "r²SCAN, with Löwdin's projections of the states", "program": "our DFT code", "known_error": "In our tests on 61 crystals, our DFT code and VASP agreed within 0.05 eV on a centre and 1 point on a share nine times in ten, but another choice of orbitals often changes a share by 10 to 60% of itself, and typically moves a centre by 0.1 eV, or by 0.3 for an early metal's d and 0.7 for a metal's p."}, "notes": ["Our DFT code projects the states on free atoms' orbitals, made orthogonal by Löwdin's method, and our own script averages over energy, so counts and shares are approximate.", "A shell's centre is the mean energy of the middle 80% of its filled states, over all its element's atoms, and its marks are the means around their 10% and 90% points. Its count includes its share of the bonds, so a formally empty shell has one too.", "Energies are from the Fermi level, and states are counted down to −12 eV, or −17 for Cr 3d. A shell may have gaps between its marks, so its centre is a mean and needn't be a level. Weight in a distant band can pull a mark far out, and the centre too.", "Densities of states are of both spins, and are converged to about 5%, except beside narrow peaks and in dips. Those at the Fermi level are averaged over about 0.1 eV, so beside a steep edge they take in its tail.", "The rest of the states lies in shells that aren't named, such as most elements' outer s, or in no orbital, as between the atoms. Most metals' empty p shells aren't projected on, so their neighbours' counts and shares take in part of that weight.", "These states are calculated without spin–orbit coupling, which would split Pt 5d.", "The remaining notes are on the crystal's structure and ground state.", "r²SCAN can give a metal moments that are too large, or that the real one lacks, and can choose the wrong order."], "structure": {"cell": {"a": 3.882, "b": 3.912, "c": 15.674}, "sites": [["Cr", "2a", 0, 0, 0], ["Pd", "4i", 0, 0, 0.2518], ["Pd", "4j", 0.5, 0, 0.1235], ["Pt", "2c", 0.5, 0.5, 0], ["Pt", "4j", 0.5, 0, 0.3794]], "relaxed_in": "r²SCAN", "starting_structure": "a guess, made by putting other elements into another crystal's structure, and relaxing or resizing it with learned potentials"}, "values": {"filled_shells": {"Cr 3d": {"electrons_per_atom": 4.8, "centre_eV": -2.12, "lower_mark_eV": -5.1, "upper_mark_eV": -0.3}, "Pd 4d": {"electrons_per_atom": 9.3, "centre_eV": -2.73, "lower_mark_eV": -5.1, "upper_mark_eV": -0.6}, "Pt 5d": {"electrons_per_atom": 8.9, "centre_eV": -3.37, "lower_mark_eV": -5.5, "upper_mark_eV": -0.8}}, "states_at_the_fermi_level_per_eV_per_atom": 1.41, "mean_states_per_eV_per_atom_in_ranges_from_the_fermi_level": {"−1.5 to 0 eV": 1.43, "−0.3 to 0 eV": 1.49, "0 to 0.3 eV": 1.02, "0 to 1.5 eV": 0.52}, "shares_at_the_fermi_level_percent": {"Pd 4d": 47, "Pt 5d": 35, "Cr 3d": 13, "the rest": 5}, "states_at_the_fermi_level_per_eV_per_atom_of_its_element": {"Cr 3d": 1.47, "Pd 4d": 1.31, "Pt 5d": 1.3}}, "ground_state": {"method": "r²SCAN", "program": "our DFT code", "energy_above_hull_meV_per_atom": 0, "magnetic_order": "antiferromagnetic"}, "notes_on_the_results": {"notes": ["Within 1.5 eV of the Fermi level the density of states, per eV and atom and averaged over about 0.1 eV, is highest (1.54) at the lower end of that range. Within 1.5 eV of the Fermi level it is lowest (0.21) at +0.90 eV."]}, "run_times": {"this_property": ["Our DFT code, r²SCAN single point with density of states (16 atoms, 7×7×7 k-mesh, 2,028-point k-mesh for the density of states, spin-polarised): 4.1 min on 16 vCPUs (AMD EPYC)."]}}